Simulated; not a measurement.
{"material": "P6₃mc CdS(10-10) on I4₁/amd HfSiO₄(100)", "family": "junctions of semiconductors and insulators", "design": {"substrate": "HfSiO4", "film": "CdS", "fit": 1}, "method": "One abrupt interface between two stoichiometric slabs in vacuum, at 0 K, with the film strained to the substrate. Indices are on the axes of each space group's standard setting. Each crystal was relaxed beforehand in r²SCAN+rVV10 in VASP. The learned potential PET-MAD ranked its faces and endings, and with D3 chose the arrangement, and but for magnetic metals and some other magnets set the film's thinning and inner displacements and each slab's far face, which DFT holds as they are. r²SCAN+rVV10 in our DFT code (PAW, 480 eV, dipole correction) relaxed up to 6 Å on each side of the interface, and the same atoms of each slab alone, for up to three pairs of endings. The values are those of the pair with the highest work of separation less the cost of its two cuts, which is the potential's less what the bare slabs gain in DFT. Band edges are those of the unstrained bulk crystals in HSE06, plus any spin–orbit shift from r²SCAN in VASP, lined up by the atoms' potentials in each slab's middle, and followed to the interface along any field there.", "check_against_measurements": {"summary": "The valence offsets were compared with published measurements on 103 pairs, whatever face was measured, and the conduction offsets on 40, many of them derived from measured gaps. They were 0.91 and 0.93 eV off (root mean square). Half of the valence offsets were within 0.38 eV, but 19 missed by over 1 eV, and the worst by 3.9 eV. Sorted afterwards, those with a face that is said to be made neutral by a partly filled plane, or with a warning of a field, did no better than predicting no change, and those with a gap of over 6 eV were about 1.2 eV off. The work and the dipole are unchecked. About a fifth of the library was added after this comparison: most of its magnets, ordered alloys and semimetals, every crystal of over 24 atoms, and those with Pr, Nd or a noble gas.", "properties": {"valence offset": {"bar": "missed, with a mean error in a change of 0.92 eV, against a bar of 0.35 and 1.76 for predicting no change", "least_change_taken_as_resolved": "0.95 eV"}, "conduction offset": {"bar": "missed, with a mean error in a change of 0.70 eV, against a bar of 0.35 and 1.42 for predicting no change", "least_change_taken_as_resolved": "0.95 eV"}}}, "warnings": ["Nothing tests how far the two crystals would react in time, or whether this interface could be grown. Other faces, endings or oxygen contents can give very different values."], "caution": "Some of these results are doubtful; see the notes after them.", "substrate": {"formula": "HfSiO4", "space_group": "I4_1/amd", "lattice_lengths_A": [6.557, 6.557, 5.963], "face": "(100)", "cells_in_the_ending": 1, "outer_planes_before_relaxing": "O₂, Hf₂Si₂O₄ at 1.2 Å, O₂ at 2.4 Å", "on_the_relaxed_bare_face": "each element's outermost atom lies at a depth of 0.0 Å for O, 1.1 Å for Si and 1.2 Å for Hf", "hse06_gap_eV": 7.29, "r2scan_rvv10_gap_without_spin_orbit_coupling_eV": 6.06, "spin_orbit_coupling_included": true, "bare_ionisation_energy_eV": 9.15, "bare_electron_affinity_eV": 1.86}, "film": {"formula": "CdS", "space_group": "P6_3mc", "lattice_lengths_A": [4.149, 4.149, 6.761], "face": "(10-10)", "cells_in_the_ending": 1, "outer_planes_before_relaxing": "CdS, CdS at 1.2 Å", "on_the_relaxed_bare_face": "each element's outermost atom lies at a depth of 0.0 Å for S and 0.9 Å for Cd", "note": "The lattice lengths are the unstrained crystal's, and the bare levels the strained film's.", "hse06_gap_eV": 2.19, "r2scan_rvv10_gap_without_spin_orbit_coupling_eV": 1.59, "spin_orbit_coupling_included": true, "bare_ionisation_energy_eV": 6.75, "bare_electron_affinity_eV": 4.56}, "fit": "3 cells of CdS(10-10) on 2 of HfSiO₄(100), with [0001] along [010], in 78.2 Å² and 216 atoms; the film is strained by −3.0% and −4.2% in the plane and +4.2% along its normal", "values": {"valence_offset_eV": 3.05, "conduction_offset_eV": -2.05, "work_of_separation_J_per_m2": 0.38, "shortest_distance_across_A": 2.42, "interface_dipole_eV": 0.64, "alignment": "straddling (type I), with the lower conduction edge in CdS and the higher valence edge in CdS"}, "standard_errors": {}, "definitions": {"valence_offset_eV": "The film's valence edge less the substrate's.", "conduction_offset_eV": "The film's conduction edge less the substrate's.", "work_of_separation_J_per_m2": "The energy to part the interface into two relaxed slabs, with the film still strained.", "shortest_distance_across_A": "The shortest distance between an atom of the substrate and one of the film.", "interface_dipole_eV": "How far joining raises the film's levels against the substrate's, from where a common vacuum level puts them."}, "search": ["the learned potential PET-MAD, with D3's dispersion, relaxed 32 placings, and has a work of separation of 0.37 J/m² for this one", "HfSiO₄ ends, before relaxing and in one cell of its face, in O₂, Hf₂Si₂O₄ at 1.2 Å, O₂ at 2.4 Å", "CdS ends, before relaxing and in one cell of its face, in CdS, CdS at 1.2 Å"], "other_endings": [], "bonding": "shortest distance across 2.42 Å (Cd–O, the film's atom first); contacts within 1.17 times their covalent radii and 0.7 Å of both atoms' shortest: Cd–O 1.3 per nm² at 2.42 Å, S–Hf 2.6 per nm² at 2.88–3.01 Å", "structure": {"cell_A": [[0.0, 6.557, 0.0], [-11.925, 0.0, 0.0], [0.0, 0.0, 56.0]], "symbols": "O O Hf Hf Si Si O O O O O O O O Hf Hf Si Si O O O O O O O O Hf Hf Si Si O O O O O O O O Hf Hf Si Si O O O O O O O O Hf Hf Si Si O O O O O O O O Hf Hf Si Si O O O O O O O O Hf Hf Si Si O O O O O O O O Hf Hf Si Si O O O O O O O O Hf Hf Si Si O O O O O O O O Hf Hf Si Si O O O O O O O O Hf Hf Si Si O O O O O O O O Hf Hf Si Si O O O O O O Cd S Cd S Cd S Cd S Cd S Cd S Cd S Cd S Cd S Cd S Cd S Cd S Cd S Cd S Cd S Cd S Cd S Cd S Cd S Cd S Cd S Cd S Cd S Cd S Cd S Cd S Cd S Cd S Cd S Cd S Cd S Cd S Cd S Cd S Cd S Cd S", "substrate_atoms": 144, "positions_from_the_learned_potential_A": [[-1.24, 3.28, 7.48], [-0.25, 0.0, 7.48], [-4.54, 6.56, 8.71], [-2.91, 3.28, 8.71], [-6.0, 3.28, 8.53], [-1.46, 6.55, 8.53], [-4.85, 2.09, 8.53], [-2.6, 1.18, 8.53], [-4.85, 4.46, 8.53], [-2.6, 5.37, 8.53], [-0.48, 6.56, 9.88], [-1.02, 3.28, 9.88], [-4.08, 6.56, 10.73], [-3.38, 3.28, 10.73], [-1.47, 3.28, 11.93], [-5.98, 6.56, 11.93], [-2.99, 6.56, 11.94], [-4.46, 3.28, 11.94], [-1.92, 5.34, 11.94], [-5.53, 4.49, 11.95], [-1.92, 1.21, 11.94], [-5.54, 2.06, 11.95], [-3.4, 3.28, 13.16], [-4.06, 6.56, 13.16], [-1.08, 3.28, 14.01], [-0.41, 6.56, 14.01], [-4.47, 6.56, 15.22], [-2.98, 3.28, 15.22], [-5.96, 3.28, 15.22], [-1.49, 6.56, 15.22], [-4.89, 2.07, 15.22], [-2.57, 1.21, 15.22], [-4.89, 4.49, 15.22], [-2.57, 5.34, 15.22], [-0.41, 0.0, 16.44], [-1.08, 3.28, 16.44], [-4.06, 6.56, 17.29], [-3.4, 3.28, 17.29], [-1.49, 3.28, 18.5], [-5.96, 6.56, 18.5], [-2.98, 6.56, 18.5], [-4.47, 3.28, 18.5], [-1.9, 5.34, 18.5], [-5.55, 4.49, 18.5], [-1.9, 1.21, 18.5], [-5.55, 2.07, 18.5], [-3.4, 3.28, 19.71], [-4.06, 6.56, 19.71], [-1.08, 3.28, 20.57], [-0.41, 6.56, 20.57], [-4.47, 0.0, 21.76], [-3.0, 3.28, 21.76], [-5.97, 3.28, 21.77], [-1.47, 0.0, 21.78], [-4.9, 2.07, 21.76], [-2.55, 1.22, 21.78], [-4.9, 4.49, 21.79], [-2.55, 5.34, 21.8], [-0.37, 0.03, 22.99], [-1.07, 3.28, 22.97], [-4.06, 0.06, 23.8], [-3.44, 3.23, 23.85], [-1.49, 3.33, 24.94], [-5.88, 6.54, 25.11], [-2.94, 0.04, 24.99], [-4.41, 3.28, 25.16], [-1.86, 5.38, 24.89], [-5.55, 4.46, 25.12], [-1.86, 1.25, 25.04], [-5.54, 2.09, 25.3], [-3.22, 3.4, 26.27], [-4.0, 6.56, 26.18], [-7.2, 3.28, 7.48], [-6.21, 0.0, 7.48], [-10.51, 6.56, 8.71], [-8.87, 3.28, 8.71], [-0.04, 3.28, 8.53], [-7.42, 6.55, 8.53], [-10.82, 2.09, 8.53], [-8.56, 1.18, 8.53], [-10.82, 4.46, 8.53], [-8.56, 5.37, 8.53], [-6.44, 6.56, 9.88], [-6.98, 3.28, 9.88], [-10.04, 6.56, 10.73], [-9.34, 3.28, 10.73], [-7.43, 3.28, 11.93], [-0.02, 6.56, 11.93], [-8.95, 6.56, 11.94], [-10.43, 3.28, 11.94], [-7.88, 5.34, 11.94], [-11.5, 4.49, 11.95], [-7.88, 1.21, 11.94], [-11.5, 2.06, 11.95], [-9.36, 3.28, 13.16], [-10.02, 6.56, 13.16], [-7.04, 3.28, 14.01], [-6.38, 6.56, 14.01], [-10.43, 6.56, 15.22], [-8.94, 3.28, 15.22], [-11.92, 3.28, 15.22], [-7.45, 6.56, 15.22], [-10.85, 2.07, 15.22], [-8.53, 1.21, 15.22], [-10.85, 4.49, 15.22], [-8.53, 5.34, 15.22], [-6.38, 0.0, 16.44], [-7.04, 3.28, 16.44], [-10.02, 6.56, 17.29], [-9.36, 3.28, 17.29], [-7.45, 3.28, 18.5], [-11.92, 6.56, 18.5], [-8.94, 6.56, 18.5], [-10.43, 3.28, 18.5], [-7.87, 5.34, 18.5], [-11.51, 4.49, 18.5], [-7.87, 1.21, 18.5], [-11.51, 2.07, 18.5], [-9.36, 3.28, 19.71], [-10.02, 6.56, 19.71], [-7.04, 3.28, 20.57], [-6.38, 6.56, 20.57], [-10.41, 0.0, 21.77], [-8.96, 3.28, 21.77], [-11.91, 3.28, 21.75], [-7.44, 6.55, 21.8], [-10.84, 2.07, 21.78], [-8.51, 1.22, 21.79], [-10.85, 4.49, 21.78], [-8.5, 5.33, 21.78], [-6.38, 6.55, 23.04], [-7.04, 3.26, 23.01], [-9.95, 6.54, 23.82], [-9.38, 3.29, 23.89], [-7.48, 3.27, 25.0], [-11.87, 0.03, 25.04], [-8.96, 0.01, 25.13], [-10.39, 3.28, 25.2], [-7.87, 5.33, 25.2], [-11.49, 4.5, 25.22], [-7.79, 1.18, 25.17], [-11.56, 2.14, 25.19], [-9.23, 3.16, 26.32], [-10.16, 0.2, 26.18], [-1.51, 4.94, 47.66], [-1.51, 2.71, 48.52], [-11.45, 2.13, 47.12], [-11.45, 6.15, 46.86], [-3.5, 5.36, 44.45], [-3.5, 2.85, 44.63], [-1.51, 2.15, 43.24], [-1.51, 6.2, 43.19], [-1.51, 5.43, 40.79], [-1.51, 2.92, 40.83], [-11.45, 2.15, 39.49], [-11.45, 6.2, 39.45], [-3.5, 5.43, 37.04], [-3.5, 2.92, 37.09], [-1.51, 2.15, 35.75], [-1.51, 6.2, 35.7], [-1.51, 5.43, 33.3], [-1.51, 2.92, 33.34], [-11.44, 2.13, 32.0], [-11.48, 6.17, 31.98], [-3.53, 5.03, 28.02], [-3.53, 2.99, 29.67], [-1.66, 1.6, 28.95], [-1.2, 6.07, 27.8], [-5.49, 4.94, 47.66], [-5.49, 2.71, 48.52], [-3.5, 2.13, 47.12], [-3.5, 6.15, 46.86], [-7.48, 5.36, 44.45], [-7.48, 2.85, 44.63], [-5.49, 2.15, 43.24], [-5.49, 6.2, 43.19], [-5.49, 5.43, 40.79], [-5.49, 2.92, 40.83], [-3.5, 2.15, 39.49], [-3.5, 6.2, 39.45], [-7.48, 5.43, 37.04], [-7.48, 2.92, 37.09], [-5.49, 2.15, 35.75], [-5.49, 6.2, 35.7], [-5.49, 5.43, 33.3], [-5.49, 2.92, 33.34], [-3.5, 1.97, 32.14], [-3.5, 6.08, 31.83], [-7.41, 5.19, 29.82], [-7.45, 2.71, 29.55], [-5.34, 1.53, 28.93], [-5.9, 5.94, 27.96], [-9.46, 4.94, 47.66], [-9.46, 2.71, 48.52], [-7.48, 2.13, 47.12], [-7.47, 6.15, 46.86], [-11.45, 5.36, 44.45], [-11.45, 2.85, 44.63], [-9.46, 2.15, 43.24], [-9.46, 6.2, 43.19], [-9.46, 5.43, 40.79], [-9.46, 2.92, 40.83], [-7.48, 2.15, 39.49], [-7.48, 6.2, 39.45], [-11.45, 5.43, 37.04], [-11.45, 2.92, 37.09], [-9.46, 2.15, 35.75], [-9.46, 6.2, 35.7], [-9.46, 5.43, 33.3], [-9.46, 2.92, 33.34], [-7.49, 2.17, 31.99], [-7.46, 6.21, 32.07], [-11.52, 5.29, 29.62], [-11.48, 2.77, 29.55], [-9.5, 1.82, 28.24], [-9.39, 5.96, 28.69]], "relaxed_positions_A": [[-1.24, 3.28, 7.48], [-0.25, 0.0, 7.48], [-4.54, 6.56, 8.71], [-2.91, 3.28, 8.71], [-6.0, 3.28, 8.53], [-1.46, 6.55, 8.53], [-4.85, 2.09, 8.53], [-2.6, 1.18, 8.53], [-4.85, 4.46, 8.53], [-2.6, 5.37, 8.53], [-0.48, 6.56, 9.88], [-1.02, 3.28, 9.88], [-4.08, 6.56, 10.73], [-3.38, 3.28, 10.73], [-1.47, 3.28, 11.93], [-5.98, 6.56, 11.93], [-2.99, 6.56, 11.94], [-4.46, 3.28, 11.94], [-1.92, 5.34, 11.94], [-5.53, 4.49, 11.95], [-1.92, 1.21, 11.94], [-5.54, 2.06, 11.95], [-3.4, 3.28, 13.16], [-4.06, 6.56, 13.16], [-1.08, 3.28, 14.01], [-0.41, 6.56, 14.01], [-4.47, 6.56, 15.22], [-2.98, 3.28, 15.22], [-5.96, 3.28, 15.22], [-1.49, 6.56, 15.22], [-4.89, 2.07, 15.22], [-2.57, 1.21, 15.22], [-4.89, 4.49, 15.22], [-2.57, 5.34, 15.22], [-0.41, 0.0, 16.44], [-1.08, 3.28, 16.44], [-4.06, 6.56, 17.29], [-3.4, 3.28, 17.29], [-1.49, 3.28, 18.5], [-5.96, 6.56, 18.5], [-2.98, 6.56, 18.5], [-4.47, 3.28, 18.5], [-1.9, 5.34, 18.5], [-5.55, 4.49, 18.5], [-1.9, 1.21, 18.5], [-5.55, 2.07, 18.5], [-3.4, 3.28, 19.71], [-4.06, 6.56, 19.71], [-1.08, 3.28, 20.57], [-0.41, 6.56, 20.57], [-4.48, 0.0, 21.77], [-3.0, 3.28, 21.78], [-5.97, 3.28, 21.78], [-1.47, 0.01, 21.79], [-4.9, 2.07, 21.76], [-2.55, 1.22, 21.78], [-4.9, 4.49, 21.79], [-2.55, 5.35, 21.79], [-0.36, 0.04, 22.98], [-1.08, 3.29, 22.97], [-4.05, 0.08, 23.79], [-3.44, 3.22, 23.84], [-1.48, 3.34, 24.96], [-5.87, 6.55, 25.14], [-2.94, 0.05, 24.99], [-4.41, 3.29, 25.17], [-1.87, 5.39, 24.86], [-5.54, 4.47, 25.09], [-1.85, 1.26, 25.04], [-5.54, 2.11, 25.32], [-3.21, 3.42, 26.26], [-4.0, 6.57, 26.17], [-7.2, 3.28, 7.48], [-6.21, 0.0, 7.48], [-10.51, 6.56, 8.71], [-8.87, 3.28, 8.71], [-0.04, 3.28, 8.53], [-7.42, 6.55, 8.53], [-10.82, 2.09, 8.53], [-8.56, 1.18, 8.53], [-10.82, 4.46, 8.53], [-8.56, 5.37, 8.53], [-6.44, 6.56, 9.88], [-6.98, 3.28, 9.88], [-10.04, 6.56, 10.73], [-9.34, 3.28, 10.73], [-7.43, 3.28, 11.93], [-0.02, 6.56, 11.93], [-8.95, 6.56, 11.94], [-10.43, 3.28, 11.94], [-7.88, 5.34, 11.94], [-11.5, 4.49, 11.95], [-7.88, 1.21, 11.94], [-11.5, 2.06, 11.95], [-9.36, 3.28, 13.16], [-10.02, 6.56, 13.16], [-7.04, 3.28, 14.01], [-6.38, 6.56, 14.01], [-10.43, 6.56, 15.22], [-8.94, 3.28, 15.22], [-11.92, 3.28, 15.22], [-7.45, 6.56, 15.22], [-10.85, 2.07, 15.22], [-8.53, 1.21, 15.22], [-10.85, 4.49, 15.22], [-8.53, 5.34, 15.22], [-6.38, 0.0, 16.44], [-7.04, 3.28, 16.44], [-10.02, 6.56, 17.29], [-9.36, 3.28, 17.29], [-7.45, 3.28, 18.5], [-11.92, 6.56, 18.5], [-8.94, 6.56, 18.5], [-10.43, 3.28, 18.5], [-7.87, 5.34, 18.5], [-11.51, 4.49, 18.5], [-7.87, 1.21, 18.5], [-11.51, 2.07, 18.5], [-9.36, 3.28, 19.71], [-10.02, 6.56, 19.71], [-7.04, 3.28, 20.57], [-6.38, 6.56, 20.57], [-10.41, 0.0, 21.79], [-8.96, 3.28, 21.79], [-11.92, 3.28, 21.76], [-7.44, 6.55, 21.8], [-10.84, 2.07, 21.78], [-8.51, 1.22, 21.78], [-10.85, 4.5, 21.78], [-8.5, 5.33, 21.77], [-6.37, 6.55, 23.03], [-7.05, 3.26, 23.01], [-9.94, 6.54, 23.8], [-9.39, 3.29, 23.88], [-7.48, 3.28, 25.02], [-11.88, 0.05, 25.06], [-8.95, 0.03, 25.13], [-10.38, 3.3, 25.21], [-7.87, 5.34, 25.19], [-11.48, 4.52, 25.22], [-7.77, 1.18, 25.15], [-11.57, 2.17, 25.18], [-9.2, 3.15, 26.31], [-10.16, 0.26, 26.15], [-1.49, 4.94, 47.65], [-1.49, 2.71, 48.51], [-11.43, 2.13, 47.1], [-11.43, 6.15, 46.84], [-3.48, 5.36, 44.44], [-3.48, 2.85, 44.61], [-1.49, 2.15, 43.22], [-1.49, 6.19, 43.17], [-1.49, 5.43, 40.77], [-1.49, 2.92, 40.82], [-11.43, 2.15, 39.48], [-11.43, 6.19, 39.43], [-3.48, 5.43, 37.02], [-3.48, 2.92, 37.07], [-1.49, 2.15, 35.73], [-1.49, 6.19, 35.68], [-1.49, 5.43, 33.28], [-1.49, 2.92, 33.33], [-11.42, 2.13, 32.0], [-11.45, 6.16, 31.95], [-3.51, 5.02, 28.05], [-3.51, 2.95, 29.66], [-1.64, 1.57, 28.92], [-1.17, 6.03, 27.76], [-5.46, 4.94, 47.65], [-5.46, 2.71, 48.51], [-3.48, 2.13, 47.1], [-3.48, 6.15, 46.84], [-7.45, 5.36, 44.44], [-7.45, 2.85, 44.61], [-5.46, 2.15, 43.22], [-5.46, 6.19, 43.17], [-5.46, 5.43, 40.77], [-5.46, 2.92, 40.82], [-3.48, 2.15, 39.48], [-3.48, 6.19, 39.43], [-7.45, 5.43, 37.02], [-7.45, 2.92, 37.07], [-5.46, 2.15, 35.73], [-5.46, 6.19, 35.68], [-5.46, 5.43, 33.28], [-5.46, 2.92, 33.33], [-3.48, 1.95, 32.16], [-3.48, 6.08, 31.76], [-7.44, 5.13, 29.84], [-7.41, 2.65, 29.53], [-5.3, 1.46, 28.94], [-5.91, 5.87, 27.94], [-9.44, 4.94, 47.65], [-9.44, 2.71, 48.51], [-7.45, 2.13, 47.1], [-7.45, 6.15, 46.84], [-11.43, 5.36, 44.44], [-11.43, 2.85, 44.61], [-9.44, 2.15, 43.22], [-9.44, 6.19, 43.17], [-9.44, 5.43, 40.77], [-9.44, 2.92, 40.82], [-7.45, 2.15, 39.48], [-7.45, 6.19, 39.43], [-11.43, 5.43, 37.02], [-11.43, 2.92, 37.07], [-9.44, 2.15, 35.73], [-9.44, 6.19, 35.68], [-9.44, 5.43, 33.28], [-9.44, 2.92, 33.33], [-7.46, 2.15, 32.01], [-7.43, 6.2, 32.05], [-11.46, 5.27, 29.6], [-11.46, 2.74, 29.51], [-9.46, 1.7, 28.32], [-9.34, 5.81, 28.54]], "largest_force_eV_per_A": 0.079}, "notes_on_the_results": {"warnings": ["The joined cell has rearranged, moving an atom of Cd in CdS by 1.5 Å, and another search could end elsewhere."]}, "run_times": ["structure search with the learned potential PET-MAD and D3 (216 atoms): 540 s on 16 vCPUs (Intel Xeon).", "r²SCAN+rVV10 potentials and edges of a bulk crystal in our DFT code, 2 runs (4 to 12 atoms): 5 to 7 s each on 16 vCPUs (AMD EPYC, Intel Xeon).", "HSE06 band edges of a bulk crystal in our DFT code, 2 runs (4 to 12 atoms): 23 to 29 s each on 16 vCPUs (Intel Xeon).", "r²SCAN+rVV10 relaxation of a slab in our DFT code, 3 runs (72 to 216 atoms): 47 to 1,557 s each on 16 vCPUs (AMD EPYC).", "r²SCAN+rVV10 single point of a slab in our DFT code, 3 runs (72 to 216 atoms): 51 to 480 s each on 16 vCPUs (AMD EPYC, Intel Xeon)."]}